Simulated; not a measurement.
{"material": "F-43m AlSb(110) on R-3c Ba₃W₂O₉(11-20)", "family": "junctions of semiconductors and insulators", "design": {"substrate": "Ba3W2O9", "film": "AlSb", "fit": 1}, "method": "One abrupt interface between two stoichiometric slabs in vacuum, at 0 K, with the film strained to the substrate. Indices are on the axes of each space group's standard setting. Each crystal was relaxed beforehand in r²SCAN+rVV10 in VASP. The learned potential PET-MAD ranked its faces and endings, and with D3 chose the arrangement, and but for magnetic metals and some other magnets set the film's thinning and inner displacements and each slab's far face, which DFT holds as they are. r²SCAN+rVV10 in our DFT code (PAW, 480 eV, dipole correction) relaxed up to 6 Å on each side of the interface, and the same atoms of each slab alone, for up to three pairs of endings. The values are those of the pair with the highest work of separation less the cost of its two cuts, which is the potential's less what the bare slabs gain in DFT. Band edges are those of the unstrained bulk crystals in HSE06, plus any spin–orbit shift from r²SCAN in VASP, lined up by the atoms' potentials in each slab's middle, and followed to the interface along any field there.", "check_against_measurements": {"summary": "The valence offsets were compared with published measurements on 103 pairs, whatever face was measured, and the conduction offsets on 40, many of them derived from measured gaps. They were 0.91 and 0.93 eV off (root mean square). Half of the valence offsets were within 0.38 eV, but 19 missed by over 1 eV, and the worst by 3.9 eV. Sorted afterwards, those with a face that is said to be made neutral by a partly filled plane, or with a warning of a field, did no better than predicting no change, and those with a gap of over 6 eV were about 1.2 eV off. The work and the dipole are unchecked. About a fifth of the library was added after this comparison: most of its magnets, ordered alloys and semimetals, every crystal of over 24 atoms, and those with Pr, Nd or a noble gas.", "properties": {"valence offset": {"bar": "missed, with a mean error in a change of 0.92 eV, against a bar of 0.35 and 1.76 for predicting no change", "least_change_taken_as_resolved": "0.95 eV"}, "conduction offset": {"bar": "missed, with a mean error in a change of 0.70 eV, against a bar of 0.35 and 1.42 for predicting no change", "least_change_taken_as_resolved": "0.95 eV"}}}, "known_limit": "Our DFT code often warns that a k-mesh, which is shifted off Γ, lacks the crystal's symmetry. For 107 bulk crystals with that warning, the HSE06 gaps were within 0.1 eV of VASP's. Its effect on the slabs is untested.", "warnings": ["Only those faces of Ba₃W₂O₉ that have small cells were tried, so it may have one of lower energy.", "Nothing tests how far the two crystals would react in time, or whether this interface could be grown. Other faces, endings or oxygen contents can give very different values."], "substrate": {"formula": "Ba3W2O9", "space_group": "R-3c", "lattice_lengths_A": [10.1, 10.1, 13.839], "face": "(11-20)", "cells_in_the_ending": 1, "outer_planes_before_relaxing": "Ba₃O₃, O₆ at 0.9 Å, W₄ at 1.7 Å, O₆ at 2.5 Å", "on_the_relaxed_bare_face": "each element's outermost atom lies at a depth of 0.0 Å for O, 0.2 Å for Ba and 1.5 Å for W", "hse06_gap_eV": 4.92, "r2scan_rvv10_gap_without_spin_orbit_coupling_eV": 3.89, "spin_orbit_coupling_included": true, "bare_ionisation_energy_eV": 5.4, "bare_electron_affinity_eV": 0.47}, "film": {"formula": "AlSb", "space_group": "F-43m", "lattice_lengths_A": [6.165, 6.165, 6.165], "face": "(110)", "cells_in_the_ending": 1, "outer_planes_before_relaxing": "AlSb, AlSb at 2.2 Å", "on_the_relaxed_bare_face": "each element's outermost atom lies at a depth of 0.0 Å for Sb and 0.8 Å for Al", "note": "The lattice lengths are the unstrained crystal's, and the bare levels the strained film's.", "hse06_gap_eV": 1.55, "r2scan_rvv10_gap_without_spin_orbit_coupling_eV": 1.45, "spin_orbit_coupling_included": true, "bare_ionisation_energy_eV": 5.08, "bare_electron_affinity_eV": 3.52}, "fit": "6 cells of AlSb(110) on 2 of Ba₃W₂O₉(11-20), with [001] along [2-201], in 161.4 Å² and 356 atoms; the film is strained by +5.0% and −4.7% in the plane and −0.2% along its normal", "values": {"valence_offset_eV": 0.72, "conduction_offset_eV": -2.65, "work_of_separation_J_per_m2": 0.22, "shortest_distance_across_A": 3.14, "interface_dipole_eV": 0.4, "alignment": "straddling (type I), with the lower conduction edge in AlSb and the higher valence edge in AlSb"}, "standard_errors": {}, "definitions": {"valence_offset_eV": "The film's valence edge less the substrate's.", "conduction_offset_eV": "The film's conduction edge less the substrate's.", "work_of_separation_J_per_m2": "The energy to part the interface into two relaxed slabs, with the film still strained.", "shortest_distance_across_A": "The shortest distance between an atom of the substrate and one of the film.", "interface_dipole_eV": "How far joining raises the film's levels against the substrate's, from where a common vacuum level puts them."}, "search": ["the learned potential PET-MAD, with D3's dispersion, relaxed 32 placings, and has a work of separation of 0.26 J/m² for this one", "Ba₃W₂O₉ ends, before relaxing and in one cell of its face, in Ba₃O₃, O₆ at 0.9 Å, W₄ at 1.7 Å, O₆ at 2.5 Å", "AlSb ends, before relaxing and in one cell of its face, in AlSb, AlSb at 2.2 Å"], "other_endings": [], "bonding": "shortest distance across 3.14 Å (Sb–O, the film's atom first); contacts within 1.17 times their covalent radii and 0.7 Å of both atoms' shortest: Sb–Ba 2.5 per nm² at 3.56–3.93 Å", "structure": {"cell_A": [[-6.285, 10.854, 0.0], [-8.586, -10.854, 0.0], [0.0, 0.0, 57.6]], "symbols": "Ba Ba Ba O O O O O O O O O W W W W O O O O O O O O O Ba Ba Ba Ba Ba Ba O O O O O O O O O W W W W O O O O O O O O O Ba Ba Ba Ba Ba Ba O O O O O O O O O W W W W O O O O O O O O O Ba Ba Ba Ba Ba Ba O O O O O O O O O W W W W O O O O O O O O O Ba Ba Ba Ba Ba Ba O O O O O O O O O W W W W O O O O O O O O O Ba Ba Ba Ba Ba Ba O O O O O O O O O W W W W O O O O O O O O O Ba Ba Ba Ba Ba Ba O O O O O O O O O W W W W O O O O O O O O O Ba Ba Ba Ba Ba Ba O O O O O O O O O W W W W O O O O O O O O O Ba Ba Ba Al Sb Al Sb Al Sb Al Sb Al Sb Al Sb Al Sb Al Sb Al Sb Al Sb Al Sb Al Sb Al Sb Al Sb Al Sb Al Sb Al Sb Al Sb Al Sb Al Sb Al Sb Al Sb Al Sb Al Sb Al Sb Al Sb Al Sb Al Sb Al Sb Al Sb Al Sb Al Sb Al Sb Al Sb Al Sb Al Sb Al Sb Al Sb Al Sb Al Sb Al Sb Al Sb Al Sb Al Sb Al Sb Al Sb Al Sb Al Sb Al Sb Al Sb Al Sb Al Sb Al Sb Al Sb Al Sb Al Sb Al Sb Al Sb Al Sb Al Sb Al Sb Al Sb Al Sb Al Sb Al Sb Al Sb", "substrate_atoms": 224, "positions_from_the_learned_potential_A": [[-5.29, 2.72, 7.17], [-8.18, -0.95, 7.15], [-10.97, -4.47, 7.15], [-8.77, -6.42, 6.99], [-2.97, 1.0, 6.99], [-13.3, -2.71, 7.09], [-8.39, -3.57, 7.74], [-10.76, -1.85, 7.74], [-4.91, 5.45, 7.75], [-13.09, -0.03, 7.75], [-2.6, 3.54, 7.94], [-9.12, -8.97, 7.94], [-9.26, -7.01, 8.59], [-5.62, 6.96, 8.47], [-2.47, 1.58, 8.59], [-12.4, -1.54, 8.47], [-12.28, -3.51, 9.25], [-5.73, 8.93, 9.25], [-9.86, -5.49, 9.42], [-1.86, 0.06, 9.41], [-6.5, 3.58, 9.42], [-4.08, 1.84, 9.43], [-10.15, -8.14, 10.12], [-6.07, 6.41, 10.14], [-11.94, -0.99, 10.15], [-6.76, 0.91, 10.28], [-3.81, 4.52, 10.28], [-9.58, -2.71, 10.31], [-4.71, 8.14, 11.92], [-8.7, -6.35, 11.97], [-3.02, 0.92, 11.97], [-8.19, -0.96, 12.0], [-10.98, -4.46, 12.0], [-5.29, 2.71, 12.16], [-8.94, -9.02, 12.81], [-2.79, 3.59, 12.81], [-5.56, 0.07, 12.82], [-5.02, 5.35, 12.82], [-10.58, -1.92, 12.9], [-8.58, -3.51, 12.9], [-8.67, -1.56, 13.64], [-6.2, 1.56, 13.64], [-10.49, -3.86, 13.64], [-4.38, 3.86, 13.64], [-4.29, 1.92, 14.37], [-6.29, 3.51, 14.37], [-9.31, -0.07, 14.45], [-9.85, -5.35, 14.45], [-5.93, 9.02, 14.46], [-12.08, -3.59, 14.46], [-9.58, -2.71, 15.11], [-6.68, 0.96, 15.28], [-3.89, 4.46, 15.28], [-6.17, 6.35, 15.3], [-11.85, -0.92, 15.3], [-1.57, 2.71, 15.35], [-5.29, 2.71, 16.97], [-8.13, -0.92, 17.02], [-11.04, -4.5, 17.02], [-8.76, -6.39, 17.05], [-2.97, 0.96, 17.05], [-4.71, 8.14, 17.21], [-8.36, -3.59, 17.86], [-10.8, -1.84, 17.86], [-4.99, 5.5, 17.87], [-13.03, -0.07, 17.87], [-2.57, 3.51, 17.95], [-9.16, -8.93, 17.95], [-9.25, -6.99, 18.69], [-5.62, 6.99, 18.69], [-2.48, 1.56, 18.69], [-12.39, -1.56, 18.69], [-12.3, -3.51, 19.42], [-5.71, 8.93, 19.42], [-9.88, -5.5, 19.5], [-1.84, 0.07, 19.5], [-6.51, 3.59, 19.51], [-4.07, 1.84, 19.51], [-1.57, 2.71, 20.16], [-6.11, 6.39, 20.33], [-11.9, -0.96, 20.33], [-6.74, 0.92, 20.35], [-3.84, 4.5, 20.35], [-9.58, -2.71, 20.4], [-13.3, -2.71, 22.03], [-8.68, -6.36, 22.07], [-3.06, 0.91, 22.06], [-8.24, -1.02, 22.18], [-10.93, -4.48, 22.15], [-5.33, 2.71, 22.18], [-8.92, -9.03, 22.93], [-2.82, 3.57, 22.89], [-5.61, 0.05, 22.88], [-5.02, 5.35, 22.89], [-10.61, -1.96, 23.07], [-8.58, -3.54, 23.07], [-8.7, -1.57, 23.86], [-6.22, 1.56, 23.72], [-10.49, -3.93, 23.83], [-4.43, 3.83, 23.72], [-4.3, 1.87, 24.36], [-6.36, 3.52, 24.37], [-9.4, -0.07, 24.58], [-9.79, -5.44, 24.57], [-5.9, 8.99, 24.56], [-12.13, -3.61, 24.55], [-9.61, -2.76, 25.23], [-6.74, 0.97, 25.31], [-3.94, 4.42, 25.33], [-6.13, 6.39, 25.21], [-11.9, -1.05, 25.25], [-1.59, 2.72, 25.16], [-6.44, -8.14, 7.17], [-7.03, 9.9, 7.15], [-9.82, 6.38, 7.15], [-7.62, 4.43, 6.99], [-10.41, 1.0, 6.99], [-5.86, -2.71, 7.09], [-7.24, 7.28, 7.74], [-3.33, -1.85, 7.74], [-6.06, -5.4, 7.75], [-5.66, -0.03, 7.75], [-10.04, 3.54, 7.94], [-7.97, 1.89, 7.94], [-8.11, 3.84, 8.59], [-6.77, -3.89, 8.47], [-9.9, 1.58, 8.59], [-4.96, -1.54, 8.47], [-4.85, -3.51, 9.25], [-6.88, -1.92, 9.25], [-8.71, 5.36, 9.42], [-9.29, 0.06, 9.41], [-7.65, -7.27, 9.42], [-11.51, 1.84, 9.43], [-9.0, 2.71, 10.12], [-7.22, -4.44, 10.14], [-4.51, -0.99, 10.15], [-7.91, -9.94, 10.28], [-11.25, 4.52, 10.28], [-8.43, 8.14, 10.31], [-5.86, -2.71, 11.92], [-7.55, 4.5, 11.97], [-10.46, 0.92, 11.97], [-7.04, 9.89, 12.0], [-3.54, -4.46, 12.0], [-6.44, -8.14, 12.16], [-7.79, 1.84, 12.81], [-10.22, 3.59, 12.81], [-13.0, 0.07, 12.82], [-6.17, -5.5, 12.82], [-3.15, -1.92, 12.9], [-7.43, 7.35, 12.9], [-1.24, -1.56, 13.64], [-7.35, -9.29, 13.64], [-3.06, -3.86, 13.64], [-5.53, -6.99, 13.64], [-11.72, 1.92, 14.37], [-7.44, -7.35, 14.37], [-1.87, -0.07, 14.45], [-8.7, 5.5, 14.45], [-7.08, -1.84, 14.46], [-4.65, -3.59, 14.46], [-2.15, -2.71, 15.11], [-7.84, -9.89, 15.28], [-11.33, 4.46, 15.28], [-7.32, -4.5, 15.3], [-4.41, -0.92, 15.3], [-9.01, 2.71, 15.35], [-6.44, -8.14, 16.97], [-6.98, 9.93, 17.02], [-3.6, -4.5, 17.02], [-7.61, 4.46, 17.05], [-10.4, 0.96, 17.05], [-5.86, -2.71, 17.21], [-7.21, 7.26, 17.86], [-3.36, -1.84, 17.86], [-6.14, -5.35, 17.87], [-5.59, -0.07, 17.87], [-10.01, 3.51, 17.95], [-8.01, 1.92, 17.95], [-8.1, 3.86, 18.69], [-6.77, -3.86, 18.69], [-9.92, 1.56, 18.69], [-4.96, -1.56, 18.69], [-4.86, -3.51, 19.42], [-6.87, -1.92, 19.42], [-8.73, 5.35, 19.5], [-9.28, 0.07, 19.5], [-7.66, -7.26, 19.51], [-11.51, 1.84, 19.51], [-9.01, 2.71, 20.16], [-7.26, -4.46, 20.33], [-4.47, -0.96, 20.33], [-7.89, -9.93, 20.35], [-11.27, 4.5, 20.35], [-2.15, -2.71, 20.4], [-5.87, -2.72, 22.02], [-7.54, 4.52, 22.05], [-10.47, 0.91, 22.08], [-0.79, -0.99, 22.16], [-3.52, -4.43, 22.14], [-12.72, 2.7, 22.2], [-7.83, 1.83, 22.88], [-10.22, 3.59, 22.86], [-12.98, 0.04, 22.94], [-6.16, -5.49, 22.89], [-3.16, -1.92, 23.03], [-7.43, 7.35, 23.04], [-1.25, -1.54, 23.83], [-13.59, 1.55, 23.77], [-9.34, 6.97, 23.82], [-11.83, 3.85, 23.71], [-11.67, 1.9, 24.38], [-7.45, -7.32, 24.39], [-1.95, -0.02, 24.54], [-8.64, 5.45, 24.53], [-7.07, -1.88, 24.6], [-4.69, -3.58, 24.55], [-2.16, -2.71, 25.2], [-14.07, 0.97, 25.38], [-11.28, 4.45, 25.3], [-7.26, -4.5, 25.22], [-4.48, -0.96, 25.15], [-9.01, 2.77, 25.19], [-9.61, 3.29, 49.79], [-5.84, -7.33, 50.61], [-6.65, -6.25, 48.29], [-5.42, -3.93, 48.16], [-9.44, 2.83, 46.01], [-12.12, 3.34, 46.05], [-6.67, -6.23, 43.85], [-5.43, -3.92, 43.85], [-9.43, 2.82, 41.68], [-12.1, 3.32, 41.68], [-6.67, -6.23, 39.5], [-5.43, -3.92, 39.5], [-9.43, 2.82, 37.33], [-12.1, 3.32, 37.33], [-6.67, -6.23, 35.15], [-5.43, -3.92, 35.15], [-9.46, 2.82, 33.01], [-12.12, 3.34, 32.95], [-6.64, -6.31, 30.67], [-5.44, -3.96, 30.82], [-9.67, 3.33, 29.26], [-5.84, -7.31, 28.28], [-6.47, -2.14, 49.79], [-8.98, -1.91, 50.61], [-9.79, -0.82, 48.29], [-8.56, 1.5, 48.16], [-6.3, -2.6, 46.01], [-8.97, -2.08, 46.05], [-9.81, -0.8, 43.85], [-8.58, 1.51, 43.85], [-6.28, -2.61, 41.68], [-8.96, -2.11, 41.68], [-9.81, -0.8, 39.5], [-8.58, 1.51, 39.5], [-6.28, -2.61, 37.33], [-8.96, -2.11, 37.33], [-9.81, -0.8, 35.15], [-8.58, 1.51, 35.15], [-6.29, -2.62, 32.99], [-8.96, -2.09, 32.96], [-9.77, -0.87, 30.69], [-8.61, 1.5, 30.84], [-6.51, -2.12, 29.28], [-8.96, -1.89, 28.32], [-13.52, 1.48, 49.79], [-1.16, 1.71, 50.61], [-1.97, 2.8, 48.29], [-9.33, -5.74, 48.16], [-13.35, 1.02, 46.01], [-1.15, 1.53, 46.05], [-1.99, 2.82, 43.85], [-9.34, -5.72, 43.85], [-13.34, 1.01, 41.68], [-1.14, 1.51, 41.68], [-1.99, 2.82, 39.5], [-9.34, -5.72, 39.5], [-13.34, 1.01, 37.33], [-1.14, 1.51, 37.33], [-1.99, 2.82, 35.15], [-9.34, -5.72, 35.15], [-13.34, 1.01, 32.99], [-1.14, 1.52, 32.97], [-1.98, 2.83, 30.78], [-9.31, -5.72, 30.83], [-13.45, 1.51, 29.21], [-1.14, 1.64, 28.55], [-10.38, -3.95, 49.79], [-4.3, 7.14, 50.61], [-5.12, 8.22, 48.29], [-12.47, -0.31, 48.16], [-10.21, -4.41, 46.01], [-4.3, 6.96, 46.05], [-5.13, 8.24, 43.85], [-12.49, -0.3, 43.85], [-10.19, -4.42, 41.68], [-4.28, 6.94, 41.68], [-5.13, 8.24, 39.5], [-12.49, -0.3, 39.5], [-10.19, -4.42, 37.33], [-4.28, 6.94, 37.33], [-5.13, 8.24, 35.15], [-12.49, -0.3, 35.15], [-10.19, -4.4, 33.0], [-4.28, 6.97, 32.96], [-5.09, 8.23, 30.72], [-12.44, -0.3, 30.83], [-10.32, -3.94, 29.18], [-4.26, 7.11, 28.42], [-2.56, -0.33, 49.79], [-5.07, -0.1, 50.61], [-5.88, 0.99, 48.29], [-4.65, 3.31, 48.16], [-2.39, -0.79, 46.01], [-5.06, -0.27, 46.05], [-5.9, 1.01, 43.85], [-4.67, 3.32, 43.85], [-2.37, -0.8, 41.68], [-5.05, -0.3, 41.68], [-5.9, 1.01, 39.5], [-4.67, 3.32, 39.5], [-2.37, -0.8, 37.33], [-5.05, -0.3, 37.33], [-5.9, 1.01, 35.15], [-4.67, 3.32, 35.15], [-2.39, -0.79, 33.0], [-5.07, -0.29, 32.97], [-5.93, 1.06, 30.8], [-4.64, 3.34, 30.88], [-2.55, -0.39, 29.31], [-5.06, -0.07, 28.56], [-5.7, 5.1, 49.79], [-8.21, 5.33, 50.61], [-9.03, 6.41, 48.29], [-7.79, 8.74, 48.16], [-5.53, 4.64, 46.01], [-8.21, 5.15, 46.05], [-9.04, 6.43, 43.85], [-7.81, 8.75, 43.85], [-5.52, 4.63, 41.68], [-8.19, 5.13, 41.68], [-9.04, 6.43, 39.5], [-7.81, 8.75, 39.5], [-5.52, 4.63, 37.33], [-8.19, 5.13, 37.33], [-9.04, 6.43, 35.15], [-7.81, 8.75, 35.15], [-5.54, 4.67, 33.02], [-8.22, 5.14, 32.95], [-9.04, 6.4, 30.7], [-7.77, 8.69, 30.88], [-5.68, 5.07, 29.21], [-8.19, 5.3, 28.38]], "relaxed_positions_A": [[-5.29, 2.72, 7.17], [-8.18, -0.95, 7.15], [-10.97, -4.47, 7.15], [-8.77, -6.42, 6.99], [-2.97, 1.0, 6.99], [-13.3, -2.71, 7.09], [-8.39, -3.57, 7.74], [-10.76, -1.85, 7.74], [-4.91, 5.45, 7.75], [-13.09, -0.03, 7.75], [-2.6, 3.54, 7.94], [-9.12, -8.97, 7.94], [-9.26, -7.01, 8.59], [-5.62, 6.96, 8.47], [-2.47, 1.58, 8.59], [-12.4, -1.54, 8.47], [-12.28, -3.51, 9.25], [-5.73, 8.93, 9.25], [-9.86, -5.49, 9.42], [-1.86, 0.06, 9.41], [-6.5, 3.58, 9.42], [-4.08, 1.84, 9.43], [-10.15, -8.14, 10.12], [-6.07, 6.41, 10.14], [-11.94, -0.99, 10.15], [-6.76, 0.91, 10.28], [-3.81, 4.52, 10.28], [-9.58, -2.71, 10.31], [-4.71, 8.14, 11.92], [-8.7, -6.35, 11.97], [-3.02, 0.92, 11.97], [-8.19, -0.96, 12.0], [-10.98, -4.46, 12.0], [-5.29, 2.71, 12.16], [-8.94, -9.02, 12.81], [-2.79, 3.59, 12.81], [-5.56, 0.07, 12.82], [-5.02, 5.35, 12.82], [-10.58, -1.92, 12.9], [-8.58, -3.51, 12.9], [-8.67, -1.56, 13.64], [-6.2, 1.56, 13.64], [-10.49, -3.86, 13.64], [-4.38, 3.86, 13.64], [-4.29, 1.92, 14.37], [-6.29, 3.51, 14.37], [-9.31, -0.07, 14.45], [-9.85, -5.35, 14.45], [-5.93, 9.02, 14.46], [-12.08, -3.59, 14.46], [-9.58, -2.71, 15.11], [-6.68, 0.96, 15.28], [-3.89, 4.46, 15.28], [-6.17, 6.35, 15.3], [-11.85, -0.92, 15.3], [-1.57, 2.71, 15.35], [-5.29, 2.71, 16.97], [-8.13, -0.92, 17.02], [-11.04, -4.5, 17.02], [-8.76, -6.39, 17.05], [-2.97, 0.96, 17.05], [-4.71, 8.14, 17.21], [-8.36, -3.59, 17.86], [-10.8, -1.84, 17.86], [-4.99, 5.5, 17.87], [-13.03, -0.07, 17.87], [-2.57, 3.51, 17.95], [-9.16, -8.93, 17.95], [-9.25, -6.99, 18.69], [-5.62, 6.99, 18.69], [-2.48, 1.56, 18.69], [-12.39, -1.56, 18.69], [-12.3, -3.51, 19.42], [-5.71, 8.93, 19.42], [-9.88, -5.5, 19.5], [-1.84, 0.07, 19.5], [-6.51, 3.59, 19.51], [-4.07, 1.84, 19.51], [-1.57, 2.71, 20.16], [-6.11, 6.39, 20.33], [-11.9, -0.96, 20.33], [-6.74, 0.92, 20.35], [-3.84, 4.5, 20.35], [-9.58, -2.71, 20.4], [-13.3, -2.72, 22.01], [-8.68, -6.34, 22.04], [-3.05, 0.9, 22.03], [-8.23, -1.01, 22.19], [-10.93, -4.46, 22.18], [-5.32, 2.72, 22.2], [-8.91, -9.02, 22.94], [-2.82, 3.59, 22.89], [-5.6, 0.05, 22.89], [-5.02, 5.37, 22.9], [-10.6, -1.95, 23.09], [-8.57, -3.53, 23.09], [-8.69, -1.55, 23.87], [-6.2, 1.57, 23.72], [-10.49, -3.92, 23.85], [-4.43, 3.85, 23.72], [-4.29, 1.88, 24.37], [-6.35, 3.53, 24.38], [-9.38, -0.05, 24.59], [-9.8, -5.42, 24.6], [-5.9, 9.01, 24.57], [-12.12, -3.61, 24.58], [-9.59, -2.74, 25.25], [-6.73, 0.99, 25.31], [-3.93, 4.42, 25.34], [-6.13, 6.39, 25.18], [-11.92, -1.0, 25.23], [-1.6, 2.74, 25.13], [-6.44, -8.14, 7.17], [-7.03, 9.9, 7.15], [-9.82, 6.38, 7.15], [-7.62, 4.43, 6.99], [-10.41, 1.0, 6.99], [-5.86, -2.71, 7.09], [-7.24, 7.28, 7.74], [-3.33, -1.85, 7.74], [-6.06, -5.4, 7.75], [-5.66, -0.03, 7.75], [-10.04, 3.54, 7.94], [-7.97, 1.89, 7.94], [-8.11, 3.84, 8.59], [-6.77, -3.89, 8.47], [-9.9, 1.58, 8.59], [-4.96, -1.54, 8.47], [-4.85, -3.51, 9.25], [-6.88, -1.92, 9.25], [-8.71, 5.36, 9.42], [-9.29, 0.06, 9.41], [-7.65, -7.27, 9.42], [-11.51, 1.84, 9.43], [-9.0, 2.71, 10.12], [-7.22, -4.44, 10.14], [-4.51, -0.99, 10.15], [-7.91, -9.94, 10.28], [-11.25, 4.52, 10.28], [-8.43, 8.14, 10.31], [-5.86, -2.71, 11.92], [-7.55, 4.5, 11.97], [-10.46, 0.92, 11.97], [-7.04, 9.89, 12.0], [-3.54, -4.46, 12.0], [-6.44, -8.14, 12.16], [-7.79, 1.84, 12.81], [-10.22, 3.59, 12.81], [-13.0, 0.07, 12.82], [-6.17, -5.5, 12.82], [-3.15, -1.92, 12.9], [-7.43, 7.35, 12.9], [-1.24, -1.56, 13.64], [-7.35, -9.29, 13.64], [-3.06, -3.86, 13.64], [-5.53, -6.99, 13.64], [-11.72, 1.92, 14.37], [-7.44, -7.35, 14.37], [-1.87, -0.07, 14.45], [-8.7, 5.5, 14.45], [-7.08, -1.84, 14.46], [-4.65, -3.59, 14.46], [-2.15, -2.71, 15.11], [-7.84, -9.89, 15.28], [-11.33, 4.46, 15.28], [-7.32, -4.5, 15.3], [-4.41, -0.92, 15.3], [-9.01, 2.71, 15.35], [-6.44, -8.14, 16.97], [-6.98, 9.93, 17.02], [-3.6, -4.5, 17.02], [-7.61, 4.46, 17.05], [-10.4, 0.96, 17.05], [-5.86, -2.71, 17.21], [-7.21, 7.26, 17.86], [-3.36, -1.84, 17.86], [-6.14, -5.35, 17.87], [-5.59, -0.07, 17.87], [-10.01, 3.51, 17.95], [-8.01, 1.92, 17.95], [-8.1, 3.86, 18.69], [-6.77, -3.86, 18.69], [-9.92, 1.56, 18.69], [-4.96, -1.56, 18.69], [-4.86, -3.51, 19.42], [-6.87, -1.92, 19.42], [-8.73, 5.35, 19.5], [-9.28, 0.07, 19.5], [-7.66, -7.26, 19.51], [-11.51, 1.84, 19.51], [-9.01, 2.71, 20.16], [-7.26, -4.46, 20.33], [-4.47, -0.96, 20.33], [-7.89, -9.93, 20.35], [-11.27, 4.5, 20.35], [-2.15, -2.71, 20.4], [-5.87, -2.72, 22.01], [-7.55, 4.53, 22.02], [-10.47, 0.89, 22.05], [-0.78, -0.98, 22.16], [-3.52, -4.43, 22.15], [-12.72, 2.7, 22.23], [-7.81, 1.83, 22.88], [-10.22, 3.58, 22.88], [-12.99, 0.06, 22.95], [-6.16, -5.49, 22.91], [-3.16, -1.91, 23.03], [-7.42, 7.35, 23.05], [-1.24, -1.53, 23.83], [-13.6, 1.57, 23.78], [-9.34, 6.96, 23.83], [-11.82, 3.85, 23.73], [-11.67, 1.9, 24.41], [-7.45, -7.32, 24.42], [-1.93, -0.02, 24.56], [-8.65, 5.45, 24.54], [-7.07, -1.86, 24.62], [-4.68, -3.58, 24.57], [-2.16, -2.7, 25.2], [-14.06, 0.98, 25.4], [-11.29, 4.43, 25.33], [-7.25, -4.5, 25.19], [-4.47, -0.96, 25.12], [-8.99, 2.71, 25.15], [-9.61, 3.29, 49.77], [-5.84, -7.33, 50.6], [-6.65, -6.24, 48.28], [-5.42, -3.92, 48.14], [-9.44, 2.83, 45.99], [-12.12, 3.35, 46.03], [-6.67, -6.22, 43.83], [-5.43, -3.91, 43.83], [-9.43, 2.82, 41.66], [-12.1, 3.32, 41.66], [-6.67, -6.22, 39.48], [-5.43, -3.91, 39.48], [-9.43, 2.82, 37.31], [-12.1, 3.32, 37.31], [-6.67, -6.22, 35.13], [-5.43, -3.91, 35.13], [-9.46, 2.82, 32.98], [-12.12, 3.35, 32.93], [-6.64, -6.31, 30.64], [-5.44, -3.95, 30.77], [-9.67, 3.3, 29.17], [-5.87, -7.29, 28.22], [-6.47, -2.13, 49.77], [-8.98, -1.9, 50.6], [-9.79, -0.82, 48.28], [-8.56, 1.51, 48.14], [-6.3, -2.59, 45.99], [-8.97, -2.08, 46.03], [-9.81, -0.8, 43.83], [-8.58, 1.52, 43.83], [-6.28, -2.61, 41.66], [-8.96, -2.1, 41.66], [-9.81, -0.8, 39.48], [-8.58, 1.52, 39.48], [-6.28, -2.61, 37.31], [-8.96, -2.1, 37.31], [-9.81, -0.8, 35.13], [-8.58, 1.52, 35.13], [-6.29, -2.62, 32.96], [-8.96, -2.08, 32.93], [-9.75, -0.87, 30.65], [-8.6, 1.5, 30.8], [-6.51, -2.13, 29.18], [-8.99, -1.88, 28.23], [-13.52, 1.49, 49.77], [-1.16, 1.72, 50.6], [-1.98, 2.8, 48.28], [-9.33, -5.73, 48.14], [-13.35, 1.03, 45.99], [-1.16, 1.54, 46.03], [-1.99, 2.82, 43.83], [-9.34, -5.72, 43.83], [-13.34, 1.01, 41.66], [-1.14, 1.52, 41.66], [-1.99, 2.82, 39.48], [-9.34, -5.72, 39.48], [-13.34, 1.01, 37.31], [-1.14, 1.52, 37.31], [-1.99, 2.82, 35.13], [-9.34, -5.72, 35.13], [-13.33, 1.01, 32.96], [-1.14, 1.53, 32.95], [-1.98, 2.81, 30.74], [-9.31, -5.72, 30.78], [-13.46, 1.47, 29.09], [-1.16, 1.64, 28.5], [-10.38, -3.94, 49.77], [-4.3, 7.14, 50.6], [-5.12, 8.23, 48.28], [-12.47, -0.3, 48.14], [-10.21, -4.4, 45.99], [-4.3, 6.97, 46.03], [-5.13, 8.25, 43.83], [-12.49, -0.29, 43.83], [-10.19, -4.41, 41.66], [-4.28, 6.94, 41.66], [-5.13, 8.25, 39.48], [-12.49, -0.29, 39.48], [-10.19, -4.41, 37.31], [-4.28, 6.94, 37.31], [-5.13, 8.25, 35.13], [-12.49, -0.29, 35.13], [-10.19, -4.41, 32.97], [-4.28, 6.97, 32.94], [-5.09, 8.23, 30.7], [-12.43, -0.3, 30.77], [-10.32, -3.97, 29.08], [-4.28, 7.13, 28.38], [-2.56, -0.32, 49.77], [-5.07, -0.09, 50.6], [-5.88, 0.99, 48.28], [-4.65, 3.31, 48.14], [-2.39, -0.78, 45.99], [-5.07, -0.27, 46.03], [-5.9, 1.01, 43.83], [-4.67, 3.32, 43.83], [-2.37, -0.8, 41.66], [-5.05, -0.29, 41.66], [-5.9, 1.01, 39.48], [-4.67, 3.32, 39.48], [-2.37, -0.8, 37.31], [-5.05, -0.29, 37.31], [-5.9, 1.01, 35.13], [-4.67, 3.32, 35.13], [-2.38, -0.79, 32.98], [-5.07, -0.29, 32.95], [-5.92, 1.05, 30.79], [-4.64, 3.34, 30.84], [-2.57, -0.42, 29.22], [-5.1, -0.04, 28.5], [-5.7, 5.1, 49.77], [-8.21, 5.33, 50.6], [-9.03, 6.42, 48.28], [-7.79, 8.74, 48.14], [-5.53, 4.64, 45.99], [-8.21, 5.16, 46.03], [-9.04, 6.44, 43.83], [-7.81, 8.75, 43.83], [-5.52, 4.63, 41.66], [-8.19, 5.13, 41.66], [-9.04, 6.44, 39.48], [-7.81, 8.75, 39.48], [-5.52, 4.63, 37.31], [-8.19, 5.13, 37.31], [-9.04, 6.44, 35.13], [-7.81, 8.75, 35.13], [-5.54, 4.66, 32.99], [-8.22, 5.14, 32.93], [-9.04, 6.39, 30.69], [-7.77, 8.69, 30.84], [-5.68, 5.03, 29.12], [-8.22, 5.32, 28.33]], "largest_force_eV_per_A": 0.058}, "run_times": ["structure search with the learned potential PET-MAD and D3 (356 atoms): 820 s on 16 vCPUs (AMD EPYC).", "r²SCAN+rVV10 potentials and edges of a bulk crystal in our DFT code, 2 runs (2 to 28 atoms): 8 to 11 s each on 16 vCPUs (AMD EPYC, Intel Xeon).", "HSE06 band edges of a bulk crystal in our DFT code (28 atoms): 9 s on 60 vCPUs (AMD EPYC).", "HSE06 band edges of a bulk crystal in our DFT code (2 atoms): 15 s on 16 vCPUs (AMD EPYC).", "r²SCAN+rVV10 relaxation of a slab in our DFT code, 3 runs (132 to 356 atoms): 501 to 2,907 s each on 16 vCPUs (AMD EPYC, Intel Xeon).", "r²SCAN+rVV10 single point of a slab in our DFT code, 3 runs (132 to 356 atoms): 56 to 1,310 s each on 16 vCPUs (AMD EPYC, Intel Xeon)."]}